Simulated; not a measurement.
{"property": "segregation of a dopant, solute or vacancy to a planar fault", "host": "NiAl", "host_structure": "B2", "fault": "antiphase boundary on (1 1 2), with a shift of 1/2[1 1 -1]", "guest": "Mn on a site of Ni", "series": ["Guests on sites of Ni at the antiphase boundary on (1 1 2), with a shift of 1/2[1 1 -1] in B2 NiAl"], "definition": "A segregation energy is that of the cell with the guest at a site, less that with it at the reference, 12.3 Å from the fault's middle. A negative one means that the fault binds the guest.", "method": "r²SCAN, with plane waves and PAW, in a fixed periodic cell of 168 sites, in which the faults lie 25 Å apart and the guest 8.1 Å from its images. The learned potential PET-MAD, which knows no charge, relaxed 15 starts, with the guest or its neighbours pushed off each site. r²SCAN relaxed every atom, from each ideal site, keeping each start's symmetry. The plane waves faded out smoothly about a cutoff of 480 eV, with Gaussian smearing of 0.2 eV, and energies are taken to zero width. It was relaxed on 3×3×1 k-points, and its energy is on 9×7×2. The DFT code's search for lower electronic states ran on each final structure, on the coarser mesh, and included magnetic ones. PBEsol and RPBE repeated the main sites as single points on r²SCAN's structures, at 360 and 360 eV. The structures were scaled by 0.999 for PBEsol and 1.018 for RPBE, which brings the pure host to that functional's own volume. There is no spin–orbit coupling, and no vibration or temperature. Neighbours are listed out to 3.03 Å, or to 1.22 times the nearest one's distance if that is more.", "known_errors": "These segregation energies haven't been checked against measurements. Wider or longer cells, or denser k-meshes, moved the energies of ten substitutional solutes in nonmagnetic elemental metals by 0.005 eV (5%) on average, and at most by 0.02. Larger cells weren't tried in compounds. A search with three times the starts and no symmetry changed one of 13 cases drawn at random, none of them an interstitial, by over 0.01 eV. That was Ni in TiN, by 0.06, which can leave its site in several directions. A metal's expansion is an estimate, corrected by the finer mesh's stress and a guessed stiffness, and can differ by 0.05 Å from its relaxed structure's.", "doubts": ["Some of these results are doubtful; see the notes after them."], "segregation_energy_on_the_site_nearest_the_fault's_middle_eV": {"r2SCAN": -0.628, "PBEsol": -0.314, "RPBE": -0.426}, "agreement": "The methods agree on the sign. They span 0.314, or 69% of their mean size.", "sites": [{"height_ang": -0.52, "segregation_energy_eV": {"r2SCAN": -0.628, "PBEsol": -0.314, "RPBE": -0.426}, "r2SCAN": {"without_the_guest": {"neighbours_ang": "2 Al at 2.458, 1 Al at 2.471, 1 Al at 2.496, 1 Ni at 2.552, 1 Al at 2.602, 2 Ni at 2.605, 2 Al at 2.738, 1 Ni at 2.805, 1 Al at 2.982", "bader_charge_e": -1.52}, "neighbours_ang": "1 Ni at 2.491, 1 Al at 2.525, 2 Ni at 2.538, 2 Al at 2.609, 1 Al at 2.624, 1 Al at 2.687, 2 Al at 2.819, 1 Al at 2.871, 2 Ni at 2.939, 1 Ni at 2.946", "move_off_the_site_ang": 0.16, "bader_charge_e": -0.21, "moment_muB": 3.42, "segregation_on_the_coarser_mesh_eV": -0.629}}, {"height_ang": -1.81, "segregation_energy_eV": {"r2SCAN": -0.153, "PBEsol": -0.001, "RPBE": -0.079}, "r2SCAN": {"without_the_guest": {"neighbours_ang": "3 Al at 2.423, 1 Al at 2.448, 2 Al at 2.476, 1 Al at 2.513, 1 Ni at 2.552, 2 Ni at 2.800, 1 Ni at 2.851", "bader_charge_e": -1.92}, "neighbours_ang": "1 Ni at 2.460, 2 Al at 2.507, 1 Al at 2.533, 2 Al at 2.585, 1 Al at 2.600, 1 Al at 2.611, 2 Ni at 2.833, 2 Ni at 2.899, 1 Ni at 2.966, 1 Al at 2.998", "move_off_the_site_ang": 0.16, "moment_muB": 3.23, "segregation_on_the_coarser_mesh_eV": -0.158}}, {"height_ang": -2.9, "segregation_energy_eV": {"r2SCAN": -0.129}, "r2SCAN": {"without_the_guest": {"neighbours_ang": "1 Al at 2.462, 1 Al at 2.468, 2 Al at 2.483, 3 Al at 2.491, 1 Al at 2.513, 2 Ni at 2.800, 1 Ni at 2.805, 1 Ni at 2.880, 2 Ni at 2.900", "bader_charge_e": -1.84}, "neighbours_ang": "1 Al at 2.536, 1 Al at 2.547, 1 Al at 2.555, 4 Al at 2.575, 1 Al at 2.606, 1 Ni at 2.700, 2 Ni at 2.728, 1 Ni at 2.855, 2 Ni at 2.883", "move_off_the_site_ang": 0.03, "moment_muB": 3.18, "segregation_on_the_coarser_mesh_eV": -0.126}}, {"height_ang": -11.11, "segregation_energy_eV": {"r2SCAN": -0.012}, "r2SCAN": {"without_the_guest": {"neighbours_ang": "6 Al at 2.479, 2 Al at 2.482, 5 Ni at 2.864, 1 Ni at 2.869", "bader_charge_e": -1.94}, "neighbours_ang": "2 Al at 2.544, 5 Al at 2.551, 1 Al at 2.555, 3 Ni at 2.826, 3 Ni at 2.831", "move_off_the_site_ang": 0.0, "bader_charge_e": -0.77, "moment_muB": 3.12, "segregation_on_the_coarser_mesh_eV": -0.01}}, {"height_ang": -12.29, "role": "the reference", "stands_at_eV": 0.0, "r2SCAN": {"without_the_guest": {"neighbours_ang": "8 Al at 2.480, 6 Ni at 2.864", "bader_charge_e": -1.94}, "neighbours_ang": "2 Al at 2.543, 4 Al at 2.548, 2 Al at 2.555, 6 Ni at 2.828", "move_off_the_site_ang": 0.0, "bader_charge_e": -0.78, "moment_muB": 3.1}}], "relaxation_volume_at_the_reference_from_the_cell's_pressure_r2SCAN_ang3": 4.5, "clean_fault_r2SCAN": {"energy_mJ_per_m2": 826, "expansion_along_the_normal_ang": 0.14, "volume_for_each_site_ang3": 11.81}, "perfect_crystal_r2SCAN": {"space_group": "Pm-3m (221)", "unstrained_cell_to_which_the_indices_refer": {"a_ang": 2.864, "b_ang": 2.864, "c_ang": 2.864, "alpha": 90.0, "beta": 90.0, "gamma": 90.0}, "bulk_modulus_at_fixed_shape_and_sites_GPa": 176}, "structures_r2SCAN": {"about": "The atoms are those nearest the guest, in Å from it, with z along the fault's normal.", "cell_ang": [[8.1, 0.0, 0.0], [0.0, 9.921, 0.0], [-2.025, -2.5, 24.695]], "at_a_height_of_-0.52_ang": ["Mn 0.000 0.000 0.000", "Ni 0.002 -0.832 2.348", "Al 0.002 2.515 -0.222", "Ni -2.043 1.029 1.101", "Ni 2.046 1.029 1.098", "Al 2.072 -0.771 -1.386", "Al -2.069 -0.774 -1.387", "Al 0.000 -2.616 -0.198", "Al 0.002 0.856 -2.547", "Al -2.071 -1.480 1.208", "Al 2.074 -1.481 1.208", "Al 0.001 1.653 2.347", "Ni 0.002 -1.620 -2.451", "Ni -1.989 1.681 -1.367", "Ni 1.994 1.684 -1.367", "Al -2.014 0.071 3.495", "Al 2.017 0.071 3.495", "Ni 4.053 -0.184 -0.073", "Ni 2.016 -3.264 -1.381", "Al 0.002 -3.335 2.346", "Ni -2.014 -3.267 -1.382", "Ni 0.002 3.346 -2.503", "Ni -2.025 0.030 -3.698", "Ni 2.029 0.031 -3.698", "Al -2.055 3.507 1.213", "Al 2.059 3.506 1.213", "Ni -2.048 -3.939 1.097", "Ni 2.051 -3.940 1.096"], "at_the_reference": ["Mn 0.000 0.000 0.000", "Al 0.000 -2.543 0.001", "Al 0.000 2.543 -0.001", "Al -2.077 0.854 1.203", "Al 2.077 -0.854 -1.203", "Al -2.078 -0.855 -1.204", "Al 2.078 0.855 1.204", "Al 0.000 0.848 -2.410", "Al 0.000 -0.848 2.410", "Ni -2.001 -1.625 1.162", "Ni -2.000 1.625 -1.162", "Ni 2.000 -1.625 1.162", "Ni 2.001 1.625 -1.162", "Ni -0.001 -1.631 -2.313", "Ni 0.001 1.631 2.313", "Ni 4.050 0.000 0.000", "Ni 0.000 3.318 -2.355", "Ni 0.000 -3.318 2.355", "Ni -2.033 -3.326 -1.182", "Ni -2.033 3.326 1.182", "Ni 2.033 -3.326 -1.182", "Ni 2.033 3.326 1.182", "Ni -2.033 0.007 3.532", "Ni 2.033 -0.007 -3.532", "Ni -2.033 -0.007 -3.532", "Ni 2.033 0.007 3.532"]}, "notes_on_the_results": {"doubts": ["In PBEsol the largest moments at the main sites are 1.32, 2.74 and 2.23 μB, unlike r²SCAN's, so its energies are of another magnetic state."]}, "run_times": ["r²SCAN relaxation of the perfect crystal, in the DFT code (2 atoms): 16 s on 8 vCPUs (AMD EPYC).", "a search of a boundary's structures on the learned potential PET-MAD (42 atoms): 54 s on 16 vCPUs (AMD EPYC).", "r²SCAN relaxation of a fault, with single points of it and of the perfect crystal, in the DFT code (42 atoms): 952 s on 16 vCPUs (AMD EPYC).", "a search of a guest's sites and forms on the learned potential PET-MAD (168 atoms): 39 s on 16 vCPUs (Intel Xeon).", "r²SCAN runs of the wide cell without a guest, in the DFT code, 2 runs (168 atoms): 288 to 805 s each on 16 vCPUs (AMD EPYC, Intel Xeon 6975P-C).", "r²SCAN relaxation and single point of a guest at one site, in the DFT code (168 atoms): 1,369 s on 32 vCPUs (AMD EPYC).", "r²SCAN relaxation and single point of a guest at one site, in the DFT code, 4 runs (168 atoms): 69 to 81 s each on one H100.", "PBEsol search for the perfect crystal's volume, in the DFT code (2 atoms): 5 s on 8 vCPUs (AMD EPYC).", "PBEsol single points on r²SCAN's structures, in the DFT code, 3 runs (168 atoms): 35 to 38 s each on one H100.", "RPBE search for the perfect crystal's volume, in the DFT code (2 atoms): 7 s on 8 vCPUs (AMD EPYC).", "RPBE single points on r²SCAN's structures, in the DFT code, 3 runs (168 atoms): 32 to 39 s each on one H100."]}